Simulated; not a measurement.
{"formula": "La10Y9S27", "space_group": "C2/m", "property": "orbital make-up of the electronic states", "method": {"name": "r²SCAN, with Löwdin's projections of the states", "program": "our DFT code", "known_error": "In our tests on 61 crystals, our DFT code and VASP agreed within 0.05 eV on a centre and 1 point on a share nine times in ten, but another choice of orbitals often changes a share by 10 to 60% of itself, and typically moves a centre by 0.1 eV, or by 0.3 for an early metal's d and 0.7 for a metal's p."}, "notes": ["Our DFT code projects the states on free atoms' orbitals, made orthogonal by Löwdin's method, and our own script averages over energy, so counts and shares are approximate.", "A shell's centre is the mean energy of the middle 80% of its filled states, over all its element's atoms, and its marks are the means around their 10% and 90% points. Its count includes its share of the bonds, so a formally empty shell has one too.", "Energies are from the Fermi level, and states are counted down to −12 eV, or −17 for La 5d, Y 4d and S 3p. A shell may have gaps between its marks, so its centre is a mean and needn't be a level. Weight in a distant band can pull a mark far out, and the centre too.", "Densities of states are of both spins, and are converged to about 5%, except beside narrow peaks and in dips. Those at the Fermi level are averaged over about 0.1 eV, so beside a steep edge they take in its tail.", "The rest of the states lies in shells that aren't named, such as most elements' outer s, or in no orbital, as between the atoms. Most metals' empty p shells aren't projected on, so their neighbours' counts and shares take in part of that weight.", "The d shells of La and Y are wide enough to take in part of the neighbours' states, so their weight in the filled states and at the Fermi level can be too high.", "The f shell of La is empty in the free atom, so its count is mixed in from other states, and its weight in the filled states and at the Fermi level depends much on the projection."], "structure": {"cell": {"a": 29.973, "b": 3.964, "c": 21.979, "beta": 122.19}, "sites": [["La", "4i", 0.0434, 0, 0.6934], ["La", "4i", 0.1159, 0, 0.3909], ["La", "4i", 0.129, 0, 0.2099], ["La", "4i", 0.1813, 0, 0.8968], ["La", "4i", 0.1993, 0, 0.7199], ["Y", "2a", 0, 0, 0], ["Y", "4i", 0.1798, 0, 0.076], ["Y", "4i", 0.2477, 0, 0.5869], ["Y", "4i", 0.4264, 0, 0.4716], ["Y", "4i", 0.4737, 0, 0.1405], ["S", "2c", 0, 0, 0.5], ["S", "4i", 0.0261, 0, 0.2356], ["S", "4i", 0.0753, 0, 0.9634], ["S", "4i", 0.1409, 0, 0.5529], ["S", "4i", 0.2466, 0, 0.3198], ["S", "4i", 0.2846, 0, 0.1693], ["S", "4i", 0.2994, 0, 0.9933], ["S", "4i", 0.3016, 0, 0.5159], ["S", "4i", 0.3221, 0, 0.8404], ["S", "4i", 0.356, 0, 0.6855], ["S", "4i", 0.3929, 0, 0.3318], ["S", "4i", 0.4053, 0, 0.1859], ["S", "4i", 0.4517, 0, 0.8977], ["S", "4i", 0.4591, 0, 0.6149]], "relaxed_in": "r²SCAN", "starting_structure": "a guess, made by putting other elements into another crystal's structure, and relaxing or resizing it with learned potentials"}, "values": {"filled_shells": {"La 5d": {"electrons_per_atom": 1.8, "centre_eV": null, "lower_mark_eV": null, "upper_mark_eV": -1.8}, "La 4f": {"electrons_per_atom": 0.2, "centre_eV": -3.47, "lower_mark_eV": -4.8, "upper_mark_eV": -1.4}, "Y 4d": {"electrons_per_atom": 1.8, "centre_eV": null, "lower_mark_eV": null, "upper_mark_eV": -2.7}, "S 3p": {"electrons_per_atom": 4.7, "centre_eV": -4.08, "lower_mark_eV": -5.4, "upper_mark_eV": -2.9}}, "states_at_the_fermi_level_per_eV_per_atom": 0.1, "mean_states_per_eV_per_atom_in_ranges_from_the_fermi_level": {"−1.5 to 0 eV": 0.043, "−0.3 to 0 eV": 0.098, "0 to 0.3 eV": 0.16, "0 to 1.5 eV": 1.01}, "shares_at_the_fermi_level_percent": {"La 5d": 49, "Y 4d": 26, "La 4f": 11, "S 3p": 8, "the rest": 6}, "states_at_the_fermi_level_per_eV_per_atom_of_its_element": {"La 5d": 0.23, "La 4f": 0.054, "Y 4d": 0.14, "S 3p": 0.013}}, "ground_state": {"method": "r²SCAN", "program": "our DFT code", "energy_above_hull_meV_per_atom": 0, "magnetic_order": "none"}, "notes_on_the_results": {"notes": ["Part of La 5d lies far down, among the s bands, which pull its lower mark down to −12.4 eV, and can pull its centre too, which comes out at −4.96 eV, so neither is given as a value.", "Part of Y 4d lies far down, among the s bands, which pull its lower mark down to −13.2 eV, and can pull its centre too, which comes out at −5.21 eV, so neither is given as a value.", "Within 1.5 eV of the Fermi level the density of states, per eV and atom and averaged over about 0.1 eV, is highest (4.64) at the upper end of that range. Unaveraged, it is under 0.002, as in a gap or a very light band, from about −2.08 to −1.08 eV.", "The remaining notes are on the crystal's structure and ground state.", "The ground state's Fermi level lies about 1.1 eV above a gap of about 1.0 eV, with 3 electrons between them for every 46 atoms."]}, "run_times": {"this_property": ["Our DFT code, r²SCAN single point with density of states (46 atoms, 9×9×9 k-mesh, 17×17×17 k-mesh for the density of states): 83 min on 32 vCPUs (Intel Xeon)."]}}